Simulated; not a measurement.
{"formula": "LaWGe3", "space_group": "P6_3/mmc", "property": "plasma frequency and Fermi velocity", "method": {"name": "r²SCAN", "program": "The DFT code and BoltzTraP2 26.3.1", "known_error": "In our tests on 28 metals, its plasma frequencies missed the measured ones by 13% in the median and were mostly too high, most of all in the magnets Fe and FeSn, at 1.7 and 2.6 times the measured."}, "notes": ["BoltzTraP2 interpolated the bands from 112 irreducible k-points. The sums over the Fermi surface are at 300 K, without spin–orbit coupling. The plasma frequency is Drude's, unscreened. All electrons are taken to have one mean free path λ, which isn't calculated. Correlations that make electrons heavier are left out."], "structure": {"cell": {"a": 6.301, "c": 5.763}, "sites": [["La", "2c", "1/3", "2/3", 0.25], ["W", "2a", 0, 0, 0], ["Ge", "6h", 0.8015, 0.603, 0.25]], "relaxed_in": "r²SCAN", "starting_structure": "a guess, made by putting other elements into another crystal's structure, and relaxing or resizing it with learned potentials"}, "values": {"plasma_frequency_eV": 3.0, "rms_fermi_velocity_1e5_m_per_s": 5.17, "resistivity_times_mean_free_path_1e-16_ohm_m2": 29.0, "lowest_plasma_frequency_eV": 2.0, "highest_plasma_frequency_eV": 4.35, "resistivity_times_mean_free_path_along_best_axis_1e-16_ohm_m2": 14.0, "resistivity_times_mean_free_path_along_worst_axis_1e-16_ohm_m2": 62.3}, "ground_state": {"method": "r²SCAN", "program": "dft", "energy_above_hull_meV_per_atom": 61, "magnetic_order": "none"}, "notes_on_the_results": {"notes": ["The plasma frequency is 2.00 eV in the ab plane and 4.35 along c, with a root mean square of 3.00. On their own k-mesh, these sums have 0.26 states per eV and atom at the Fermi level.", "The resistivity times λ is 62.3 × 10⁻¹⁶ Ω m² in the ab plane and 14.0 along c, with a harmonic mean of 29.0."]}, "run_times": {"this_property": ["r²SCAN single point with band energies (10 atoms, 7×7×7 k-mesh, bands at 50 k-points): 17 s on 4 vCPUs (AMD EPYC).", "r²SCAN single point with band energies, 2 runs (10 atoms, 7×7×7 k-mesh): 11 s (bands at 112 k-points) and 15 s (bands at 320 k-points) on 16 vCPUs (AMD EPYC).", "BoltzTraP2, band interpolation and Boltzmann transport, 2 runs (10 atoms, 6 bands): 4 s (50 irreducible k-points) and 4 s (112 irreducible k-points) on 4 vCPUs (AMD EPYC).", "Together these used 8.6 vCPU-minutes."]}}